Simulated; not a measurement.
{"series": "The ideal strength of bixbyite-type crystals in tension along [1 1 0]", "what_changes": "the crystal", "about": "These values are gathered from the members' own records, and the series may have further members that aren't given here. A pair of members is compared in the methods that have both. The methods disagree on it if two put it in opposite orders, each by more than any stated margin, and it's otherwise too close to tell if one is within that margin. Signs are counted likewise. A percentage is null where the mean size is within the margin. Agreement between methods doesn't show that they're right.", "quantities": [{"quantity": "the peak stress, in GPa", "methods_and_checks": ["The ideal strength is the first peak of the true stress against the engineering strain, along a path that keeps the cell's periodicity and the symmetry that the load leaves. It is an upper bound for a crystal with no defects, and real ones usually fail far below it. Each functional followed its own path in VASP 6.6.1 (a patched build), but any value of HSE06's is an estimate from a single point. On the cases calculated so far, the main method missed its check against published measurements, most of them taken from abstracts or at second hand: the limit in tension should be at least the strength of the best whiskers, nanowires and sheets, and was 2.4 times that at the median of 31 axes. But it was over 10% below in 5, mostly fcc metals along [1 1 0], whose measurements are themselves doubtful. Over all, the order was right in 84% of the pairs whose measurements differ by over 30%."], "members": [{"member": "bixbyite-type Y2O3", "r2SCAN": 19.0, "PBEsol": 18.6, "RPBE": 14.7, "HSE06": 18.7}, {"member": "bixbyite-type In2O3", "r2SCAN": 16.6, "PBEsol": 15.7, "RPBE": 11.7, "HSE06": 16.1}], "agreement": {"margin": 0.2, "all methods": {"on_each_member's_sign": {"agree": 2, "disagree": 0}, "on_each_pair's_order": {"agree": 1, "disagree": 0}}, "PBEsol against r2SCAN": {"on_each_member's_sign": {"agree": 2, "disagree": 0}, "on_each_pair's_order": {"agree": 1, "disagree": 0}, "mean_difference": -0.65, "mean_absolute_difference_as_percent_of_the_mean_size": 3.7, "mean_absolute_difference_in_changes_between_members_as_percent_of_their_mean_size": 20.8}, "RPBE against r2SCAN": {"on_each_member's_sign": {"agree": 2, "disagree": 0}, "on_each_pair's_order": {"agree": 1, "disagree": 0}, "mean_difference": -4.6, "mean_absolute_difference_as_percent_of_the_mean_size": 25.8, "mean_absolute_difference_in_changes_between_members_as_percent_of_their_mean_size": 25.0}, "HSE06 against r2SCAN": {"on_each_member's_sign": {"agree": 2, "disagree": 0}, "on_each_pair's_order": {"agree": 1, "disagree": 0}, "mean_difference": -0.4, "mean_absolute_difference_as_percent_of_the_mean_size": 2.2, "mean_absolute_difference_in_changes_between_members_as_percent_of_their_mean_size": 8.3}}}, {"quantity": "the strain at the peak, in per cent", "methods_and_checks": ["The ideal strength is the first peak of the true stress against the engineering strain, along a path that keeps the cell's periodicity and the symmetry that the load leaves. It is an upper bound for a crystal with no defects, and real ones usually fail far below it. Each functional followed its own path in VASP 6.6.1 (a patched build), but any value of HSE06's is an estimate from a single point. On the cases calculated so far, the main method missed its check against published measurements, most of them taken from abstracts or at second hand: the limit in tension should be at least the strength of the best whiskers, nanowires and sheets, and was 2.4 times that at the median of 31 axes. But it was over 10% below in 5, mostly fcc metals along [1 1 0], whose measurements are themselves doubtful. Over all, the order was right in 84% of the pairs whose measurements differ by over 30%."], "members": [{"member": "bixbyite-type Y2O3", "r2SCAN": 17.5, "PBEsol": 17.5, "RPBE": 15.0}, {"member": "bixbyite-type In2O3", "r2SCAN": 15.0, "PBEsol": 15.0, "RPBE": 13.8}], "agreement": {"margin": 2.0, "all methods": {"on_each_member's_sign": {"agree": 2, "disagree": 0}, "on_each_pair's_order": {"agree": 0, "disagree": 0, "too_close_to_tell": 1}}, "PBEsol against r2SCAN": {"on_each_member's_sign": {"agree": 2, "disagree": 0}, "on_each_pair's_order": {"agree": 1, "disagree": 0}, "mean_difference": 0.0, "mean_absolute_difference_as_percent_of_the_mean_size": 0.0, "mean_absolute_difference_in_changes_between_members_as_percent_of_their_mean_size": 0.0}, "RPBE against r2SCAN": {"on_each_member's_sign": {"agree": 2, "disagree": 0}, "on_each_pair's_order": {"agree": 0, "disagree": 0, "too_close_to_tell": 1}, "mean_difference": -1.85, "mean_absolute_difference_as_percent_of_the_mean_size": 11.4, "mean_absolute_difference_in_changes_between_members_as_percent_of_their_mean_size": 52.0}}}]}